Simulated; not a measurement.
{"property": "how strain changes a point defect's energies", "host": "β-Si3N4", "formula": "Si3N4", "defect": "Ti on a site of Si paired with an interstitial H", "symbol": "Ti_Si–H_i", "method": "Plane-wave PAW DFT, in a supercell of 168 sites with one k-point away from Γ, Gaussian smearing of 0.01 eV and no symmetry, at 0 K and without vibrations, dispersion or spin–orbit coupling. Each charge starts from its own lowest site, structure and spin, which a search of many sites, rebonded shapes and random moves had found in r²SCAN and HSE06, without strain and with an older build. HSE06 relaxed the atoms to 0.005 eV/Å without strain, and to 0.01 at each strain of the series. DD-r²SCAN and r²SCAN each moved the atoms again, without strain. Each method has its own lattice and elastic constants, and its cutoff's middle is 510 eV in HSE06, 570 eV in DD-r²SCAN and 570 eV in r²SCAN. DD-r²SCAN is a dielectric-dependent global hybrid on r²SCAN, whose 24.8% of exact exchange is the inverse of r²SCAN's optical permittivity. Each relaxed cell was searched for lower electronic states, with an open shell's net spin held. A strained one starts from the unstrained structure and magnetic order, so another form may come lower under strain. Dipoles come from the stress less the perfect supercell's, averaged over the defect's own symmetry. Charged formation energies have Kumagai and Oba's correction, with r²SCAN's static permittivity and its slope in the strain. Their dipoles take the band edge's own slope, in place of the program's estimated offset.", "known_error": "Against measurements, and as a share of their mean size, HSE06 missed the volumes of 12 dopants in Si, Ge, GaAs and diamond by 20% on average, the pressure shifts of 16 levels in Si, Ge, GaAs and InP by 19%, and the traceless dipoles of 6 defects in Si and diamond by 26%, with every clear sign right. Most of those levels' shifts are largely the band's own. No other host was checked, and so no oxide or nitride.", "definitions": "Strain and stress are positive in tension. The conventional cell's a lies along x and its b in the plane of x and y, and tensors are listed as xx, yy, zz, yz, xz and xy. The elastic dipole is minus the formation energy's slope in the strain, with the atoms' chemical potentials fixed. The relaxation volume is that energy's slope in the pressure, where 1 Å³ is 6.24 meV/GPa. It's the crystal's change of volume at a fixed number of sites. An atom's listed neighbours are only its nearest, and may leave out bonds that are over about a tenth longer. A charged defect's values depend on where its electrons go, and have the Fermi level tied to the valence band's top unless they name the conduction band. Where a strain splits either edge, dipoles and slopes take its mean, while the series takes the highest valence state and the lowest conduction one. Under biaxial strain the crystal is a film on the named plane with a free face, and under uniaxial stress a bar along the named direction with free sides, both by linear elasticity. Slopes are for the printed orientation under each equivalent plane or direction. The series takes at each sign the one that lowers the energy most, as if the defect could turn. Each charge is oriented and turned by itself, so the difference of two charges' printed slopes needn't be a level's. The values hold only for the printed form and its copies under the host's symmetry. Any form on an unlike site or along an unlike bond wasn't strained, though it can lie close in energy and have slopes of the other sign.", "notes": ["By the search it can also take the charge -3 and -2, at which it wasn't strained.", "All the methods share a supercell and k-point that needn't have the host's symmetry. Where an unpaired electron has nearly equal orbitals to choose from, that can pick one or turn the dipole."], "host_crystal": {"space_group": "P6_3/m", "a_b_c_Å": {"HSE06": [7.598, 7.598, 2.903], "DD-r²SCAN": [7.566, 7.566, 2.892], "r²SCAN": [7.605, 7.605, 2.906]}, "volume_per_atom_Å3": {"HSE06": 10.36, "DD-r²SCAN": 10.24, "r²SCAN": 10.4}, "bulk_modulus_GPa": {"HSE06": 257, "DD-r²SCAN": 269, "r²SCAN": 254}, "elastic_constants_in_HSE06_GPa": {"C11": 439, "C12": 199, "C13": 116, "C33": 571, "C44": 109, "C66": 120}, "band_gap_eV": {"HSE06": 5.78, "DD-r²SCAN": 7.01, "r²SCAN": 4.99}, "gap_under_pressure_meV_per_GPa": {"HSE06": 13.8, "DD-r²SCAN": 14.1, "r²SCAN": 14.4}, "dipole_to_add_per_unit_charge_for_the_conduction_band_in_HSE06_eV": [-4.3, -4.3, 21.1, 0.0, 0.0, 0.0]}, "states": [{"charge": 1, "net_spin_μB": 0, "structure_in_HSE06": {"point_group_within_0.1_Å": "1", "in_words": "One Ti has 4 N at 1.83 to 1.99 Å, and lies on a site of Si, which in the perfect crystal has 4 neighbours at a mean 1.73 Å. One H lies between the sites, with 1 N at 1.06 Å.", "nearest_atoms_Å": ["Ti -0.73 0.60 -0.62", "H 0.73 -0.60 0.62", "N 0.80 -0.66 -0.44", "N -0.72 1.53 -2.20", "N -2.16 -0.57 -0.59", "N -0.71 1.50 0.99"]}, "Bader_charges_and_volumes_in_HSE06": "Ti +2.15 e and 8.0 Å³; H +0.45 e and 1.6 Å³; the perfect host's N -2.39 e and 15.7 Å³; the perfect host's Si +3.19 e and 3.2 Å³", "elastic_dipole_eV": {"HSE06": [12.3, 14.6, 15.3, -0.5, 1.0, -1.5], "DD-r²SCAN": [12.8, 15.2, 16.0, -0.5, 1.0, -1.5], "r²SCAN": [12.3, 14.7, 15.6, -0.5, 1.0, -1.6]}, "relaxation_volume_Å3": {"HSE06": 8.8, "DD-r²SCAN": 8.7, "r²SCAN": 8.9}, "relaxation_volume_with_the_Fermi_level_at_the_conduction_band_Å3": {"HSE06": 11.0, "DD-r²SCAN": 11.0, "r²SCAN": 11.2}, "slopes_of_the_formation_energy": {"meV_per_%_of_biaxial_strain": {"(0 0 1)": {"HSE06": -207, "DD-r²SCAN": -216, "r²SCAN": -208}}, "meV_per_%_of_strain_under_uniaxial_stress": {"[1 0 0]": {"HSE06": -44, "DD-r²SCAN": -45, "r²SCAN": -43}, "[1 1 0]": {"HSE06": -49, "DD-r²SCAN": -52, "r²SCAN": -49}, "[0 1 0]": {"HSE06": -86, "DD-r²SCAN": -90, "r²SCAN": -88}}}}, {"charge": 0, "net_spin_μB": 1, "structure_in_HSE06": {"point_group_within_0.04_Å": "m", "in_words": "One Ti has 3 N at 1.91 Å and 1 N at 2.18 Å, and lies 0.41 Å from a site of Si, which in the perfect crystal has 4 neighbours at a mean 1.73 Å. One H lies between the sites, with 1 N at 1.03 Å. The largest moments, in μB, are 0.82 on Ti.", "nearest_atoms_Å": ["Ti 1.15 0.08 0.00", "H -1.15 -0.08 0.00", "N -0.73 -1.02 0.00", "N 0.79 0.91 -1.69", "N 2.41 -1.36 0.00", "N 0.79 0.91 1.68"]}, "Bader_charges_and_volumes_in_HSE06": "Ti +1.87 e and 8.7 Å³; H +0.39 e and 3.8 Å³", "elastic_dipole_eV": {"HSE06": [14.5, 14.3, 21.3, 0.0, 0.0, -5.8], "DD-r²SCAN": [15.2, 15.1, 22.4, 0.0, 0.0, -6.1], "r²SCAN": [14.3, 14.0, 21.3, 0.0, 0.0, -5.8]}, "relaxation_volume_Å3": {"HSE06": 10.3, "DD-r²SCAN": 10.4, "r²SCAN": 10.3}, "slopes_of_the_formation_energy": {"meV_per_%_of_biaxial_strain": {"(0 0 1)": {"HSE06": -201, "DD-r²SCAN": -213, "r²SCAN": -199}}, "meV_per_%_of_strain_under_uniaxial_stress": {"[1 0 0]": {"HSE06": -59, "DD-r²SCAN": -62, "r²SCAN": -60}, "[1 1 0]": {"HSE06": 15, "DD-r²SCAN": 14, "r²SCAN": 15}, "[0 1 0]": {"HSE06": -129, "DD-r²SCAN": -136, "r²SCAN": -128}}}}, {"charge": -1, "net_spin_μB": 0, "structure_in_HSE06": {"point_group_within_0.1_Å": "m", "in_words": "One Ti has 1 H at 1.72 Å and 4 N at 1.90 to 1.98 Å, and lies 0.27 Å from a site of Si, which in the perfect crystal has 4 neighbours at a mean 1.73 Å. One H lies between the sites, with 1 Ti at 1.72 Å, 2 Si at 1.79 Å and 2 N at 2.06 Å.", "nearest_atoms_Å": ["Ti -0.23 -0.83 0.00", "H 0.23 0.83 0.00", "Si -0.56 1.60 -1.42", "Si -0.56 1.60 1.42", "N -0.46 -0.06 -1.72", "N 1.13 -2.16 0.00", "N -0.46 -0.06 1.72", "N -1.79 -2.05 0.00"]}, "Bader_charges_and_volumes_in_HSE06": "Ti +2.11 e and 7.7 Å³; H -0.58 e and 4.3 Å³", "elastic_dipole_eV": {"HSE06": [10.2, 14.9, 21.5, 0.0, 0.0, -2.9], "DD-r²SCAN": [10.6, 15.7, 22.5, 0.0, 0.0, -2.9], "r²SCAN": [10.6, 15.5, 21.6, 0.0, 0.0, -3.0]}, "relaxation_volume_Å3": {"HSE06": 9.6, "DD-r²SCAN": 9.6, "r²SCAN": 9.9}, "relaxation_volume_with_the_Fermi_level_at_the_conduction_band_Å3": {"HSE06": 7.4, "DD-r²SCAN": 7.3, "r²SCAN": 7.6}, "slopes_of_the_formation_energy": {"meV_per_%_of_biaxial_strain": {"(0 0 1)": {"HSE06": -164, "DD-r²SCAN": -173, "r²SCAN": -175}}, "meV_per_%_of_strain_under_uniaxial_stress": {"[1 0 0]": {"HSE06": -14, "DD-r²SCAN": -14, "r²SCAN": -16}, "[1 1 0]": {"HSE06": -28, "DD-r²SCAN": -32, "r²SCAN": -31}, "[0 1 0]": {"HSE06": -100, "DD-r²SCAN": -104, "r²SCAN": -105}}}}], "levels": [{"transition": "(+1/0)", "above_the_valence_band_eV": {"HSE06": 2.76, "DD-r²SCAN": 3.19, "r²SCAN": 2.38}, "growth_of_its_distance_from_the_valence_band_meV_per_GPa": {"HSE06": 10, "DD-r²SCAN": 10, "r²SCAN": 9}, "growth_of_its_distance_from_the_conduction_band_meV_per_GPa": {"HSE06": 4, "DD-r²SCAN": 4, "r²SCAN": 6}}, {"transition": "(0/-1)", "above_the_valence_band_eV": {"HSE06": 2.99, "DD-r²SCAN": 3.67, "r²SCAN": 2.09}, "growth_of_its_distance_from_the_valence_band_meV_per_GPa": {"HSE06": -5, "DD-r²SCAN": -5, "r²SCAN": -3}, "growth_of_its_distance_from_the_conduction_band_meV_per_GPa": {"HSE06": 19, "DD-r²SCAN": 19, "r²SCAN": 17}}], "agreement_of_the_methods": "Each of the defect's volumes and slopes has 3 methods. Of the 21 that aren't close to zero, they agree on every sign, and their range is a median 6% of the largest size. They agree on the order of the charges' volumes.", "series_in_HSE06": {"hydrostatic_pressure": {"volume_change_%": [-1.5, 0.0, 1.5], "pressure_GPa": [3.96, 0.0, -3.74], "band_gap_eV": [5.837, 5.784, 5.731], "charge_+1": {"change_in_formation_energy_meV": [212, 0, -209], "the_same_at_the_conduction_band_meV": [265, 0, -262], "mean_distance_from_Ti_to_its_4_nearest_N_Å": [1.874, 1.882, 1.89], "mean_distance_from_H_to_its_1_nearest_N_Å": [1.066, 1.065, 1.063]}, "charge_0": {"change_in_formation_energy_meV": [248, 0, -248], "mean_distance_from_Ti_to_its_3_nearest_N_Å": [1.902, 1.91, 1.919], "mean_distance_from_H_to_its_1_nearest_N_Å": [1.026, 1.026, 1.026]}, "charge_-1": {"change_in_formation_energy_meV": [232, 0, -229], "mean_distance_from_Ti_to_its_1_nearest_H_Å": [1.717, 1.724, 1.73], "mean_distance_from_H_to_its_1_nearest_Ti_Å": [1.717, 1.724, 1.73]}, "(+1/0)_above_the_valence_band_eV": [2.796, 2.759, 2.72], "(0/-1)_above_the_valence_band_eV": [2.978, 3.014]}, "biaxial_strain_on_(0 0 1)": {"strain_%": [-2.0, -1.0, 0.0, 1.0, 2.0], "stress_GPa": [-12.24, -6.02, 0.0, 5.8, 11.34], "volume_change_per_unit_strain": 1.59, "band_gap_eV": [5.433, 5.61, 5.784, 5.918, 5.763], "rise_of_the_valence_top_beyond_its_mean_slope_meV": [2, 1, 0, 1, 4], "charge_+1": {"change_in_formation_energy_meV": [373, 197, 0, -215, -444], "the_same_at_the_conduction_band_meV": [22, 23, 0, -81, -465], "mean_distance_from_Ti_to_its_4_nearest_N_Å": [1.869, 1.875, 1.882, 1.889, 1.897], "mean_distance_from_H_to_its_1_nearest_N_Å": [1.065, 1.065, 1.065, 1.064, 1.064]}, "charge_0": {"change_in_formation_energy_meV": [371, 194, 0, -208, -431], "mean_distance_from_Ti_to_its_3_nearest_N_Å": [1.897, 1.904, 1.91, 1.918, 1.925], "mean_distance_from_H_to_its_1_nearest_N_Å": [1.026, 1.026, 1.026, 1.026, 1.026]}, "charge_-1": {"change_in_formation_energy_meV": [330, 165, 0, -165, -331], "mean_distance_from_Ti_to_its_1_nearest_H_Å": [1.689, 1.706, 1.724, 1.742, 1.763], "mean_distance_from_H_to_its_1_nearest_Ti_Å": [1.689, 1.706, 1.724, 1.742, 1.763]}, "(+1/0)_above_the_valence_band_eV": [2.757, 2.756, 2.759, 2.766, 2.772]}, "uniaxial_stress_along_[1 0 0]_unless_another_is_named": {"strain_%": [-1.0, 0.0, 1.0], "stress_GPa": [-3.38, 0.0, 3.43], "volume_change_per_unit_strain": 0.46, "band_gap_eV": [5.732, 5.784, 5.831], "charge_+1": {"direction": ["[1 0 0]", null, "[0 1 0]"], "change_in_formation_energy_meV": [42, 0, -90], "the_same_at_the_conduction_band_meV": [-10, 0, -43], "mean_distance_from_Ti_to_its_4_nearest_N_Å": [1.881, 1.882, 1.885], "mean_distance_from_H_to_its_1_nearest_N_Å": [1.065, 1.065, 1.065]}, "charge_0": {"direction": ["[1 1 0]", null, "[0 1 0]"], "change_in_formation_energy_meV": [-19, 0, -131], "mean_distance_from_Ti_to_its_3_nearest_N_Å": [1.91, 1.91, 1.916], "mean_distance_from_H_to_its_1_nearest_N_Å": [1.026, 1.026, 1.026]}, "charge_-1": {"direction": ["[1 0 0]", null, "[0 1 0]"], "change_in_formation_energy_meV": [8, 0, -103], "mean_distance_from_Ti_to_its_1_nearest_H_Å": [1.722, 1.724, 1.722], "mean_distance_from_H_to_its_1_nearest_Ti_Å": [1.722, 1.724, 1.722]}, "(+1/0)_above_the_valence_band_eV": [2.699, 2.759, 2.718]}}, "run_times": ["HSE06 relaxation and search for lower states of the perfect supercell, in the DFT code (168 atoms): 25 s on one H200.", "HSE06 relaxation and search for lower states, in the DFT code, 3 runs (169 atoms): 35 to 48 s each on one H100.", "HSE06 relaxations and searches for lower states under strain of the perfect supercell, in the DFT code, 4 runs (168 atoms): 36 to 72 s each on one H200.", "HSE06 relaxations and searches for lower states under strain, in the DFT code, 3 runs (169 atoms): 164 to 210 s each on one H100.", "HSE06 relaxations and searches for lower states under strain of the perfect supercell, in the DFT code (168 atoms): 38 s on one H100.", "DD-r²SCAN relaxation and search for lower states of the perfect supercell, in the DFT code (168 atoms): 33 s on one H100.", "DD-r²SCAN relaxation and search for lower states, in the DFT code, 3 runs (169 atoms): 36 to 49 s each on one H100.", "r²SCAN relaxation and search for lower states of the perfect supercell, in the DFT code (168 atoms): 95 s on 8 vCPUs (AMD EPYC).", "r²SCAN relaxation and search for lower states, in the DFT code, 3 runs (169 atoms): 190 to 294 s each on 8 vCPUs (AMD EPYC, Intel Xeon)."]}